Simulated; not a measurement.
{"material": "P-3m1 Ti₂O(01-11) on I-42d CuBS₂(110)", "family": "metals on semiconductors and insulators", "design": {"substrate": "CuBS2", "film": "Ti2O", "fit": 1}, "method": "One abrupt interface between two stoichiometric slabs in vacuum, at 0 K, with the film strained to the substrate. Indices are on the axes of each space group's standard setting. Each crystal was relaxed beforehand in r²SCAN+rVV10 in VASP. The learned potential PET-MAD ranked its faces and endings, and with D3 chose the arrangement, and but for magnetic metals and some other magnets set the film's thinning and inner displacements and each slab's far face, which DFT holds as they are. r²SCAN+rVV10 in our DFT code (PAW, 480 eV, dipole correction) relaxed up to 6 Å on each side of the interface, and the same atoms of each slab alone, for up to three pairs of endings. The values are those of the pair with the highest work of separation less the cost of its two cuts, which is the potential's less what the bare slabs gain in DFT. Band edges are those of the unstrained bulk crystals in HSE06, plus any spin–orbit shift from r²SCAN in VASP, lined up by the atoms' potentials in each slab's middle, and followed to the interface along any field there.", "check_against_measurements": {"summary": "The barriers were compared with published measurements on 249 pairs, whatever face was measured and with a pair's two barriers related by its measured gap, and were 0.45 eV off for electrons and 0.53 for holes (root mean square), with the largest misses on wide gaps. Their differences between two substrates under one metal beat predicting none, though for electrons only narrowly without the gaps of over 5 eV, but those between two metals on one substrate didn't: they were 0.44 eV off against 0.38, though 70% of those measured at 0.2 eV or more had the right sign. The works were compared with those of 62 pairs, mostly from liquid drops on ceramics or glass and then raised by 28% (the median by which the solid metals' calculated surface energies exceed their liquids' measured surface tensions), and were 0.76 J/m² too high on average, most of all on nitrides, SiC and diamond, and their differences were worse than predicting none (1.04 against 0.54 J/m²). The dipole is unchecked. Where two metals' barriers were calculated to differ by 0.65 eV or more, the measured difference was typically a third of that, so a ranking of metals is the calculation's, and may not hold in real contacts. The 25 electron barriers that were calculated at 0.6 eV or less, with 1.5 eV or more for holes, were 0.5 eV too low on average. About a fifth of the library was added after this comparison: most of its magnets, ordered alloys and semimetals, every crystal of over 24 atoms, and those with Pr, Nd or a noble gas. Eleven electron barriers with those metals, seven of them Cr's, were then 0.77 eV off, or 0.43 without Cr on BN, which was 2.2 eV too low. Three more were stopped unfinished.", "properties": {"electron barrier": {"bar": "missed, with an error in a change of substrate of 0.63 eV, against a bar of 0.40 and 1.31 for predicting no change", "least_change_taken_as_resolved": "0.65 eV"}, "hole barrier": {"bar": "missed, with an error in a change of substrate of 0.80 eV, against a bar of 0.40 and 1.71 for predicting no change", "least_change_taken_as_resolved": "0.8 eV"}}, "failed": {"a barrier's change between two metals on one substrate": "an error of 0.44 eV, against a bar of 0.40 and 0.38 for predicting no change", "work of separation": "an error in a change of 1.04 J/m², against a bar of 0.45 and 0.54 for predicting no change"}}, "known_limit": "Against measurements of liquid metals on crystals with a gap, this method's works of separation did worse than predicting no change. They are those of ideal, clean faces, and can be many times the measured ones, above all on diamond, SiC and nitrides. Our DFT code often warns that a k-mesh, which is shifted off Γ, lacks the crystal's symmetry. For 107 bulk crystals with that warning, the HSE06 gaps were within 0.1 eV of VASP's. Its effect on the slabs is untested.", "warnings": ["Nothing tests how far the two crystals would react in time, or whether this interface could be grown. Other faces, endings or oxygen contents can give very different values."], "caution": "Some of these results are doubtful; see the notes after them.", "substrate": {"formula": "CuBS2", "space_group": "I-42d", "lattice_lengths_A": [4.974, 4.974, 9.012], "face": "(110)", "cells_in_the_ending": 1, "outer_planes_before_relaxing": "CuBS, S at 0.4 Å, CuBS at 1.9 Å, S at 2.1 Å", "on_the_relaxed_bare_face": "each element's outermost atom lies at a depth of 0.0 Å for S, 0.8 Å for Cu and 1.0 Å for B", "hse06_gap_eV": 2.74, "r2scan_rvv10_gap_without_spin_orbit_coupling_eV": 1.91, "spin_orbit_coupling_included": true, "bare_ionisation_energy_eV": 6.03, "bare_electron_affinity_eV": 3.29}, "film": {"formula": "Ti2O", "space_group": "P-3m1", "lattice_lengths_A": [2.948, 2.948, 4.814], "face": "(01-11)", "cells_in_the_ending": 1, "outer_planes_before_relaxing": "Ti₂O, Ti₂O at 2.4 Å", "on_the_relaxed_bare_face": "each element's outermost atom lies at a depth of 0.0 Å for O and 0.1 Å for Ti", "note": "The lattice lengths are the unstrained crystal's, and the bare levels the strained film's.", "bare_work_function_eV": 3.62}, "fit": "2 cells of Ti₂O(01-11) on 1 of CuBS₂(110), with [2-1-10] along [1-11], in 31.7 Å² and 80 atoms; the film is strained by +1.8% and −3.1% in the plane and +0.4% along its normal", "values": {"electron_barrier_eV": 1.08, "hole_barrier_eV": 1.66, "work_of_separation_J_per_m2": 2.03, "shortest_distance_across_A": 2.31, "interface_dipole_eV": -0.76}, "standard_errors": {}, "definitions": {"electron_barrier_eV": "The substrate's conduction edge less the Fermi level.", "hole_barrier_eV": "The Fermi level less the substrate's valence edge.", "work_of_separation_J_per_m2": "The energy to part the interface into two relaxed slabs, with the film still strained.", "shortest_distance_across_A": "The shortest distance between an atom of the substrate and one of the film.", "interface_dipole_eV": "How far joining raises the film's levels against the substrate's, from where a common vacuum level puts them."}, "search": ["the learned potential PET-MAD, with D3's dispersion, relaxed 32 placings, and has a work of separation of 2.23 J/m² for this one", "CuBS₂ ends, before relaxing and in one cell of its face, in CuBS, S at 0.4 Å, CuBS at 1.9 Å, S at 2.1 Å", "Ti₂O ends, before relaxing and in one cell of its face, in Ti₂O, Ti₂O at 2.4 Å"], "other_endings": [], "bonding": "shortest distance across 2.31 Å (Ti–B, the film's atom first); contacts within 1.17 times their covalent radii and 0.7 Å of both atoms' shortest: Ti–B 3.2 per nm² at 2.31 Å, Ti–S 15.8 per nm² at 2.43–3.09 Å, Ti–Cu 9.5 per nm² at 2.46–2.64 Å", "structure": {"cell_A": [[5.716, 0.0, 0.0], [-1.388, 5.545, 0.0], [0.0, 0.0, 44.8]], "symbols": "S Cu B S S Cu B S S Cu B S S Cu B S S Cu B S S Cu B S S Cu B S S Cu B S S Cu B S S Cu B S S Cu B S Ti O Ti Ti O Ti Ti O Ti Ti O Ti Ti O Ti Ti O Ti Ti O Ti Ti O Ti Ti O Ti Ti O Ti Ti O Ti Ti O Ti", "substrate_atoms": 44, "positions_from_the_learned_potential_A": [[1.77, 0.6, 6.58], [2.41, 2.56, 7.37], [-0.97, 5.46, 7.51], [4.42, 3.59, 7.21], [4.9, 0.78, 8.61], [2.65, 0.03, 8.61], [-0.67, 2.72, 8.8], [1.16, 3.33, 9.03], [4.03, 3.3, 10.38], [4.33, 5.52, 10.58], [2.17, 2.78, 10.58], [2.09, 0.84, 10.73], [1.39, 3.61, 12.14], [-0.69, 2.77, 12.33], [2.86, -0.0, 12.33], [4.71, 0.55, 12.51], [1.86, 0.55, 13.9], [2.16, 2.77, 14.09], [0.0, 0.0, 14.09], [4.25, 3.61, 14.27], [4.94, 0.84, 15.66], [2.86, 0.0, 15.84], [-0.69, 2.77, 15.84], [1.16, 3.32, 16.03], [4.02, 3.32, 17.42], [0.0, 0.0, 17.6], [2.16, 2.77, 17.6], [2.08, 0.84, 17.79], [1.39, 3.61, 19.18], [-0.69, 2.77, 19.36], [2.86, -0.0, 19.36], [4.71, 0.55, 19.55], [1.85, 0.54, 20.95], [2.17, 2.77, 21.1], [-1.38, 5.53, 21.1], [4.25, 3.62, 21.31], [4.92, 0.86, 22.64], [2.86, 0.0, 22.94], [-0.66, 2.78, 22.85], [1.18, 3.34, 23.06], [4.04, 3.15, 24.47], [4.99, 0.96, 24.9], [2.16, 2.67, 24.55], [1.84, 0.77, 24.88], [4.66, 1.68, 38.1], [3.24, 3.13, 38.22], [1.81, 4.66, 37.87], [3.23, 2.95, 35.95], [1.81, 4.5, 35.79], [4.63, 0.49, 35.69], [1.8, 4.16, 33.68], [4.62, 0.18, 33.57], [3.2, 1.74, 33.45], [3.23, 5.39, 31.43], [3.2, 1.4, 31.3], [4.64, 2.95, 31.2], [3.18, 1.08, 29.14], [4.63, 2.62, 29.05], [3.21, 4.21, 29.0], [4.59, 2.36, 26.94], [0.37, 3.87, 26.91], [1.84, 5.33, 26.65], [1.8, 1.68, 38.1], [0.38, 3.13, 38.22], [-1.05, 4.66, 37.87], [0.37, 2.95, 35.95], [-1.05, 4.5, 35.79], [1.77, 0.49, 35.69], [4.66, 4.16, 33.68], [1.77, 0.18, 33.57], [0.35, 1.74, 33.45], [0.38, 5.39, 31.43], [0.34, 1.4, 31.3], [1.78, 2.95, 31.2], [0.34, 1.08, 29.16], [1.78, 2.64, 29.04], [0.36, 4.19, 28.96], [1.74, 2.35, 26.81], [3.21, 3.9, 27.01], [-1.04, 5.31, 26.7]], "relaxed_positions_A": [[1.77, 0.6, 6.58], [2.41, 2.56, 7.37], [-0.97, 5.46, 7.51], [4.42, 3.59, 7.21], [4.9, 0.78, 8.61], [2.65, 0.03, 8.61], [-0.67, 2.72, 8.8], [1.16, 3.33, 9.03], [4.03, 3.3, 10.38], [4.33, 5.52, 10.58], [2.17, 2.78, 10.58], [2.09, 0.84, 10.73], [1.39, 3.61, 12.14], [-0.69, 2.77, 12.33], [2.86, 0.0, 12.33], [4.71, 0.55, 12.51], [1.86, 0.55, 13.9], [2.16, 2.77, 14.09], [0.0, 0.0, 14.09], [4.25, 3.61, 14.27], [4.94, 0.84, 15.66], [2.86, 0.0, 15.84], [-0.69, 2.77, 15.84], [1.16, 3.32, 16.03], [4.02, 3.32, 17.42], [0.0, 0.0, 17.6], [2.16, 2.77, 17.6], [2.08, 0.84, 17.79], [1.39, 3.61, 19.18], [-0.69, 2.77, 19.36], [2.86, 0.0, 19.36], [4.71, 0.55, 19.55], [1.86, 0.55, 20.95], [2.14, 2.78, 21.12], [-1.38, 5.53, 21.1], [4.24, 3.62, 21.3], [4.94, 0.87, 22.64], [2.87, 0.03, 22.96], [-0.66, 2.8, 22.86], [1.17, 3.35, 23.08], [4.02, 3.17, 24.47], [4.8, 0.86, 24.9], [2.15, 2.69, 24.59], [1.88, 0.76, 24.95], [4.68, 1.63, 38.13], [3.26, 3.08, 38.25], [1.83, 4.61, 37.9], [3.25, 2.9, 35.98], [1.83, 4.45, 35.82], [4.65, 0.44, 35.72], [1.82, 4.11, 33.71], [4.65, 0.13, 33.6], [3.23, 1.69, 33.48], [3.26, 5.34, 31.46], [3.22, 1.36, 31.32], [4.66, 2.91, 31.22], [3.2, 1.03, 29.17], [4.65, 2.58, 29.07], [3.24, 4.18, 29.02], [4.64, 2.32, 26.98], [0.37, 3.82, 26.93], [1.84, 5.24, 26.67], [1.83, 1.63, 38.13], [0.4, 3.08, 38.25], [-1.03, 4.61, 37.9], [0.4, 2.9, 35.98], [-1.03, 4.45, 35.82], [1.79, 0.44, 35.72], [4.68, 4.11, 33.71], [1.79, 0.13, 33.6], [0.37, 1.69, 33.48], [0.4, 5.34, 31.46], [0.37, 1.36, 31.32], [1.8, 2.92, 31.23], [0.37, 1.03, 29.17], [1.8, 2.6, 29.08], [0.38, 4.16, 28.99], [1.77, 2.33, 26.84], [3.23, 3.85, 27.04], [-1.04, 5.25, 26.67]], "largest_force_eV_per_A": 0.037}, "notes_on_the_results": {"warnings": ["The joined cell has rearranged, moving an atom of Cu in CuBS₂ by 1.3 Å, and another search could end elsewhere."]}, "run_times": ["structure search with the learned potential PET-MAD and D3 (80 atoms): 187 s on 16 vCPUs (AMD EPYC).", "r²SCAN+rVV10 potentials and edges of a bulk crystal in our DFT code (8 atoms): 5 s on 16 vCPUs (AMD EPYC).", "HSE06 band edges of a bulk crystal in our DFT code (8 atoms): 9 s on 16 vCPUs (AMD EPYC).", "r²SCAN+rVV10 relaxation of a slab in our DFT code, 3 runs (36 to 80 atoms): 53 to 209 s each on 16 vCPUs (AMD EPYC, Intel Xeon).", "r²SCAN+rVV10 single point of a slab in our DFT code, 3 runs (36 to 80 atoms): 31 to 236 s each on 16 vCPUs (Intel Xeon)."]}